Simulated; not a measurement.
{"formula": "FrCuAu2S2", "space_group": "C2/m", "property": "effective masses", "method": {"name": "r²SCAN+rVV10 without spin–orbit coupling or phonons, as the bare bands' conductivity masses, averaged over each edge's carriers at 300 K", "program": "The DFT code and BoltzTraP2 26.3.1", "known_error": "In our tests against HSE06 with spin–orbit coupling, r²SCAN's mean masses were 8% off for the electrons of 12 semiconductors and 13% off for the holes of nine, which were mostly too light."}, "notes": ["A carrier's mass is the harmonic mean over directions.", "The distance to the next band is the least at one k-point, among the states within 0.1 eV of the edge.", "Spin–orbit coupling on its heavy atoms can change the masses markedly.", "Coordinates of k are in the reciprocal axes of the conventional cell.", "The remaining notes are on the crystal's structure and ground state.", "Nearly all the compounds of Fr from which the hull is built are copies of like elements' compounds, so a missing competing phase is likelier than usual.", "r²SCAN+rVV10 puts Cu's and Ag's filled d levels too high, so such a compound's gap is typically 0.6 to 1.1 eV too narrow, and can close."], "structure": {"cell": {"a": 9.546, "b": 6.3, "c": 5.6, "beta": 92.25}, "sites": [["Fr", "2a", 0, 0, 0], ["Cu", "2d", 0, 0.5, 0.5], ["Au", "4f", 0.25, 0.25, 0.5], ["S", "4i", 0.3446, 0, 0.7686]], "relaxed_in": "r²SCAN+rVV10", "starting_structure": "a guess, made by putting other elements into another crystal's structure, with its cell estimated from like compounds, by learned potentials and a fit to DFT's volumes"}, "values": {"electron_mass_mₑ": 0.34, "electron_masses_by_direction_mₑ": {"along b": 0.22, "at 21° from [101]": 0.29, "at 9° from [10−1]": 1.2}, "electron_density_of_states_mass_mₑ": 0.41, "effective_density_of_conduction_states_at_300_K_per_cm3": 6.7e+18, "conduction_bottom_at": "zone-boundary point k = (1, 0, 0)", "distance_to_the_next_conduction_band_eV": 1.18, "hole_mass_mₑ": 0.59, "hole_masses_by_direction_mₑ": {"at 7° from a": 0.39, "along b": 0.53, "at 7° from the normal to the ab plane": 1.7}, "hole_density_of_states_mass_mₑ": 0.65, "effective_density_of_valence_states_at_300_K_per_cm3": 1.3e+19, "valence_top_at": "zone-boundary point k = (0, 0, 0.5)", "distance_to_the_next_valence_band_eV": 0.49}, "ground_state": {"method": "r²SCAN+rVV10", "program": "dft", "energy_above_hull_meV_per_atom": 8, "magnetic_order": "none"}, "run_times": {"this_property": ["r²SCAN+rVV10 single point with band energies (6 atoms, 60 k-points, bands at 105 k-points): 47 s on 4 vCPUs (Intel Xeon).", "r²SCAN+rVV10 single point with band energies, 4 runs (6 atoms, 60 k-points): from 9 s (bands at 320 k-points) to 19 s (bands at 297 k-points) on 16 vCPUs, summing to 60 s.", "BoltzTraP2, band interpolation and Boltzmann transport (6 atoms, 2 bands, 619 irreducible k-points): 5 s on 4 vCPUs (Intel Xeon).", "Together these used 19 vCPU-minutes."]}}